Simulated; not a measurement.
{"property": "nucleation of a metal on a surface: a small cluster, flat against heaped", "metal": "Ru", "atoms": 2, "substrate": "bare rutile TiO₂(110)", "series": ["Ru clusters on bare rutile TiO₂(110), by the number of atoms", "Clusters of 2 atoms on bare rutile TiO₂(110), by the metal", "Clusters of 2 Ru atoms, by the substrate"], "slab": "The slab was cut from the bulk crystal, with 3 trilayers, of which the lowest is held. Its back has split water, which stands in for the crystal below. Its cell has 126 atoms. Binding on this face swings with the number of layers. The slab's highest filled level lies in its lower half, about 0.3 eV inside the upper half's gap.", "method": "Plane-wave PAW DFT, with a dipole correction, a 2×2 k-mesh and 0.03 eV of Gaussian smearing, from which the energies are extrapolated to none. r²SCAN+rVV10 (cutoff 570 eV) chose the structures. PBEsol (510 eV) and rev-vdW-DF2 (510 eV) relaxed those again wherever they give a value, with no wider search. All are on r²SCAN+rVV10's lattice. HSE06+D3(BJ) (510 eV) gives single points on r²SCAN+rVV10's structures. In the DFT code each final energy had a search for lower electronic states with collinear spins, which doesn't try every magnetic order. There is no spin–orbit, zero-point or thermal term, and no vibrations were calculated. The free atom is in each method's lowest state, which needn't be the real atom's.", "search": "The learned potentials PET-MAD-S v1.6.0 and PET-OMat-S v1.0.0 (with D3) and a third one relaxed 350 random, grown and altered starts, and any that split or came within 4.3 Å of its periodic image was dropped. r²SCAN+rVV10 at 450 eV on a 1×1 k-mesh shifted off Γ began to relax 19 of their low structures, and went on with 7, of which 1 had the full settings. A potential also chose some of the relaxations' steps, but every structure here ends on DFT's own forces (at most 0.06 eV/Å, or 0.08 in the other relaxed methods). The lone adatom was relaxed from a structure that another search had found.", "definitions": "A cluster is heaped if an atom sits on top of others, or stands over 1.2 Å above one and clearly further from the slab, so an upright one counts. Any other is called flat, and can be tilted, puckered or even three-dimensional. Either may be a saddle. One under which a bond of the slab has parted counts apart, as reacted. Reactions, alloying and defects weren't searched for. But for their difference, the energies are of the lower of flat and heaped, and a positive binding is a gain.", "known_errors": "This method missed our own marks against measurements. In r²SCAN+rVV10, dimers' binding on metals had a median error of 47% (0.09 eV; always guessing the measured median gives 34%), too strong in 6 of 14, with the right sign in 10 of 11 changes over 0.1 eV. Lone atoms' binding, nearly all on metals, had a median error of 26% (0.53 eV; always guessing the measured median gives 15%), too strong in 21 of 26, with the right sign in 48 of 62 changes over 0.1 eV. Whether the flat cluster of six is the lower gave the observed wetting in 50 of 59 pairs, and wrongly said 'wets' in 9 and 'does not wet' in 0, while guessing that metals alone are wetted gets 50. No nitride, silica or passivated face was among these. A search of twice the effort from another seed, on 25 random pairs of this sort, ended over 0.1 eV lower for 8 of 129 structures and as much higher for 1 (by at most 1.2 eV, or 11% of that one's binding against free atoms). It found 6 forms that the first hadn't, and missed 3. With a denser mesh (and a metal one layer thicker) or a wider sheet, the binding per atom of 12 clusters of four against free atoms moved by at most 0.09 eV (2%). Heaped less flat moved by at most 0.11 eV (10% of its mean size), but for one case whose new search missed the lowest heap, by 2.0 eV.", "doubts": ["Some of these results are doubtful; see the notes after them."], "energies_eV": {"binding per atom, against lone adatoms": {"r²SCAN+rVV10": 0.98, "PBEsol": 1.02, "rev-vdW-DF2": 0.97, "HSE06+D3(BJ)": 0.68}, "binding of the last atom, against a lone adatom": {"r²SCAN+rVV10": 1.97, "PBEsol": 2.03, "rev-vdW-DF2": 1.94, "HSE06+D3(BJ)": 1.35}, "energy per atom over the bulk metal": {"r²SCAN+rVV10": 3.11, "PBEsol": 3.23, "rev-vdW-DF2": 3.11}, "binding per atom, against free atoms": {"r²SCAN+rVV10": 3.56, "PBEsol": 4.54, "rev-vdW-DF2": 4.05, "HSE06+D3(BJ)": 2.97}}, "agreement_on_the_sign": {"binding per atom, against lone adatoms": "all 4 methods agree"}, "forms_not_found": {"heaped": "Of the heaped structures that r²SCAN+rVV10 followed, 8 became flat."}, "structures_in_r²SCAN+rVV10": {"surface_cell_ang": [[10.97, 0.0], [3.31, 10.46]], "flat": {"shape": "a line", "raised_atoms": 0, "distances_between_neighbours_ang": [2.37], "each_atom's_nearest_in_the_slab_ang": ["O 1.96", "O 1.95, O 2.24, O 2.24"], "heights_over_the_clean_slab's_highest_atom_but_H_ang": [0.43, 0.45], "largest_move_of_a_slab_atom_but_H_ang": 0.41, "bader_charge_e": 0.7, "atoms'_Hirshfeld_moments_muB": [0.0, 0.0], "moment_of_the_cell_muB": 0.0, "highest_filled_and_lowest_empty_level_on_the_mesh_from_the_vacuum_eV": [-4.98, -4.51], "binding_within_the_cluster_lifted_off_and_frozen_eV": 2.66, "binding_of_that_frozen_cluster_to_the_slab_eV": 4.45, "distance_to_its_periodic_image_ang": 9.8, "atoms_from_its_middle_ang": ["Ru -0.70 0.96 -0.01", "Ru 0.70 -0.96 0.01"], "nearest_slab_atoms_ang": ["O 0.66 -0.91 -1.94", "O -0.86 1.18 -1.95", "O 0.58 -3.15 -0.47", "O 2.82 -1.50 -0.47", "O -0.74 3.38 -0.48", "O -3.00 1.72 -0.48", "Ti -1.32 -0.79 -1.70", "Ti 1.15 1.02 -1.70", "Ti 1.90 -2.60 -1.78", "Ti -2.06 2.81 -1.70"]}}, "states_in_HSE06+D3(BJ)": {"flat": {"moment_of_the_cell_muB": 0.0, "highest_filled_and_lowest_empty_level_on_the_mesh_from_the_vacuum_eV": [-5.49, -4.12]}, "clean slab": {"band_edges_from_the_vacuum_on_a_2x2_mesh_through_Gamma_eV": [-8.27, -4.88]}}, "lone_adatom": {"binding_against_the_free_atom_eV": {"r²SCAN+rVV10": 2.57, "PBEsol": 3.53, "rev-vdW-DF2": 3.08, "HSE06+D3(BJ)": 2.3}, "in_r²SCAN+rVV10": {"each_atom's_nearest_in_the_slab_ang": ["O 1.98, O 2.01, Ti 2.18"], "heights_over_the_clean_slab's_highest_atom_but_H_ang": [0.38], "largest_move_of_a_slab_atom_but_H_ang": 0.37, "bader_charge_e": 0.52, "atoms'_Hirshfeld_moments_muB": [0.0], "moment_of_the_cell_muB": 0.0, "highest_filled_and_lowest_empty_level_on_the_mesh_from_the_vacuum_eV": [-5.77, -4.65]}}, "free_atom's_unpaired_electrons": {"r²SCAN+rVV10": 4.0, "PBEsol": 4.0, "rev-vdW-DF2": 4.0, "HSE06+D3(BJ)": 4.0}, "bulk_metal_cohesive_energy_eV": {"r²SCAN+rVV10": 6.67, "PBEsol": 7.77, "rev-vdW-DF2": 7.16}, "clean_slab_in_r²SCAN+rVV10": {"band_edges_from_the_vacuum_on_a_2x2_mesh_through_Gamma_eV": [-7.53, -5.3]}, "notes_on_the_results": {"doubts": ["The lone adatom is only metastable. A separate search found one that stretches or opens a bond of the surface, and is more strongly bound by 0.32 eV in r²SCAN+rVV10 (11% of its binding).", "The program questioned the state or energy of the flat cluster in HSE06+D3(BJ) (dispersion_reference_change)."]}, "run_times": ["relaxations with a learned potential, and not DFT, 6 runs (127 to 128 atoms): 1 to 15 s each on one shared H100.", "search for a cluster's structures on the learned potential PET-MAD-S v1.6.0, 2 runs (127 to 128 atoms): 529 to 1,329 s each on 8 vCPUs (AMD EPYC).", "search for a cluster's structures on the learned potential PET-OMat-S v1.0.0, 2 runs (127 to 128 atoms): 293 to 770 s each on 8 vCPUs (AMD EPYC).", "r²SCAN+rVV10 points of a first look at a cluster, in the DFT code, 16 runs (127 to 128 atoms): 270 to 868 s each on 8 vCPUs (AMD EPYC, Intel Xeon).", "r²SCAN+rVV10 points of a first look at a cluster (first steps chosen on PET-MAD-S v1.6.0, corrected to them), in the DFT code, 7 runs (127 to 128 atoms): 457 to 1,096 s each on 8 vCPUs (AMD EPYC, Intel Xeon).", "r²SCAN+rVV10 points of a first look at a cluster (first steps chosen on PET-OMat-S v1.0.0, corrected to them), in the DFT code, 4 runs (127 to 128 atoms): 444 to 1,289 s each on 8 vCPUs (AMD EPYC, Intel Xeon).", "r²SCAN+rVV10 points that relax a cluster (first steps chosen on PET-OMat-S v1.0.0, corrected to them), in the DFT code (128 atoms): 1,577 s on 8 vCPUs (AMD EPYC).", "r²SCAN+rVV10 points that relax a cluster (first steps chosen on PET-MAD-S v1.6.0, corrected to them), in the DFT code, 4 runs (127 to 128 atoms): 473 to 1,697 s each on 8 vCPUs (AMD EPYC, Intel Xeon).", "r²SCAN+rVV10 points that relax a cluster, in the DFT code, 6 runs (127 to 128 atoms): 191 to 4,466 s each on 8 vCPUs (AMD EPYC, Intel Xeon).", "r²SCAN+rVV10 points that relax a cluster, with the search for lower states (first steps chosen on PET-OMat-S v1.0.0, corrected to them), in the DFT code (128 atoms): 1,027 s on 16 vCPUs (AMD EPYC).", "PBEsol points that relax a cluster, with the search for lower states (first steps chosen on PET-OMat-S v1.0.0, corrected to them), in the DFT code (128 atoms): 342 s on 16 vCPUs (AMD EPYC).", "rev-vdW-DF2 points that relax a cluster, with the search for lower states (first steps chosen on PET-OMat-S v1.0.0, corrected to them), in the DFT code (128 atoms): 407 s on 16 vCPUs (Intel Xeon).", "HSE06+D3(BJ) single point of a cluster on its slab, with the search for lower states, in the DFT code, 2 runs (127 to 128 atoms): 78 to 135 s each on one H200.", "r²SCAN+rVV10 single points of a cluster lifted off its slab, with the search for lower states, in the DFT code (2 atoms): 95 s on 8 vCPUs (AMD EPYC).", "r²SCAN+rVV10 relaxation of a clean slab (126 atoms): 274 s on 16 vCPUs (AMD EPYC).", "test of whether clusters break a slab's bonds, on the learned potential PET-MAD-S v1.6.0 (130 atoms): 391 s on 4 vCPUs (AMD EPYC).", "test of whether clusters break a slab's bonds, on the learned potential PET-OMat-S v1.0.0 (130 atoms): 345 s on 4 vCPUs (AMD EPYC).", "drawing of a cluster's random starts, 14 runs (127 to 132 atoms): 2 to 3 s each on 4 vCPUs (AMD EPYC).", "r²SCAN+rVV10 points that relax a cluster, with the search for lower states, in the DFT code (127 atoms): 503 s on 16 vCPUs (AMD EPYC).", "PBEsol relaxation of a clean slab, 2 runs (126 atoms): 44 to 120 s each on 16 vCPUs (AMD EPYC).", "PBEsol points that relax a cluster, with the search for lower states, in the DFT code (127 atoms): 1,225 s on 16 vCPUs (Intel Xeon).", "rev-vdW-DF2 relaxation of a clean slab, 2 runs (126 atoms): 45 to 141 s each on 16 vCPUs (AMD EPYC).", "rev-vdW-DF2 points that relax a cluster, with the search for lower states, in the DFT code (127 atoms): 606 s on 16 vCPUs (AMD EPYC).", "r²SCAN+rVV10 points that relax a cluster, with the search for lower states, in the DFT code (127 atoms): 39 s on one H100.", "PBEsol points that relax a cluster, with the search for lower states, in the DFT code (127 atoms): 44 s on one H100.", "rev-vdW-DF2 points that relax a cluster, with the search for lower states, in the DFT code (127 atoms): 29 s on one H100.", "HSE06+D3(BJ) single point of a cluster on its slab, with the search for lower states, in the DFT code (127 atoms): 108 s on one H100.", "r²SCAN+rVV10 single point of a clean slab, with the search for lower states, in the DFT code (126 atoms): 204 s on 16 vCPUs (AMD EPYC).", "r²SCAN+rVV10 states of a free atom in the DFT code (1 atoms): 60 s on 8 vCPUs (AMD EPYC).", "r²SCAN+rVV10 relaxation of a bulk metal in the DFT code (2 atoms): 21 s on 8 vCPUs (AMD EPYC).", "r²SCAN+rVV10 single point of a clean slab, for its band edges, in the DFT code (126 atoms): 11 s on one H200.", "PBEsol single point of a clean slab, with the search for lower states, in the DFT code (126 atoms): 107 s on 16 vCPUs (AMD EPYC).", "PBEsol states of a free atom in the DFT code (1 atoms): 14 s on 8 vCPUs (AMD EPYC).", "PBEsol relaxation of a bulk metal in the DFT code (2 atoms): 10 s on 8 vCPUs (AMD EPYC).", "rev-vdW-DF2 single point of a clean slab, with the search for lower states, in the DFT code (126 atoms): 108 s on 16 vCPUs (AMD EPYC).", "rev-vdW-DF2 states of a free atom in the DFT code (1 atoms): 30 s on 8 vCPUs (AMD EPYC).", "rev-vdW-DF2 relaxation of a bulk metal in the DFT code (2 atoms): 11 s on 8 vCPUs (AMD EPYC).", "HSE06+D3(BJ) single point of a clean slab, with the search for lower states, in the DFT code (126 atoms): 60 s on one H200.", "HSE06+D3(BJ) states of a free atom in the DFT code (1 atoms): 48 s on 8 vCPUs (AMD EPYC).", "HSE06+D3(BJ) single point of a clean slab, for its band edges, in the DFT code (126 atoms): 9 s on one H200."]}